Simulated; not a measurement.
{"formula": "Y16Mg3Pd4Al", "space_group": "R3m", "property": "magnetic ground state among collinear orders", "method": {"name": "r²SCAN", "program": "dft", "known_error": "On metals with no moment on V to Ni or in an f shell in our tests, it told rightly whether a magnet has a net moment or is an antiferromagnet in 4 of 7, gave moments to 7 of 18 that have no magnetic order, and made weak magnets' moments several times too large. Its competing phases and elements may have used any of our builds. Put on one zero, their energies agreed within 0.13 meV per atom in nine of ten, but about one magnetic run in fifty ended in another state."}, "structure": {"cell": {"a": 9.79, "c": 23.854}, "sites": [["Y", "3a", 0, 0, 0], ["Y", "9b", 0.1217, 0.8783, 0.6625], ["Y", "9b", 0.1278, 0.8722, 0.4135], ["Y", "9b", 0.1973, 0.8027, 0.7998], ["Y", "9b", 0.2077, 0.7923, 0.9538], ["Y", "9b", 0.2105, 0.7895, 0.2052], ["Mg", "9b", 0.2287, 0.7713, 0.5413], ["Pd", "3a", 0, 0, 0.2057], ["Pd", "9b", 0.1423, 0.8577, 0.0646], ["Al", "3a", 0, 0, 0.7674]], "relaxed_in": "r²SCAN", "starting_structure": "a guess, made by putting other elements into another crystal's structure, and relaxing or resizing it with learned potentials"}, "values": {"magnetic_order": "none", "kind_of_order_is_decided_in_this_method": true, "net_moment_μB_per_formula_unit": 0.0}, "ground_state": {"method": "r²SCAN", "program": "dft", "energy_above_hull_meV_per_atom": 0}, "notes_on_the_results": {"notes": ["No lower state came from starting with parallel or opposed spins. The relaxation ended with a net 0.22 μB in its cell of 24 atoms, which counts as only a trace, so the final run had no spin."]}}